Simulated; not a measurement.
{"formula": "Ag2ZnGeSe4", "space_group": "I-4", "property": "Seebeck coefficient against doping and temperature", "of": {"carriers": "electrons"}, "method": {"name": "Boltzmann equation at a constant relaxation time, on HSE06's bands with spin–orbit coupling, as our own script fitted them to its levels and r²SCAN's", "program": "The DFT code and BoltzTraP2 26.3.1", "known_error": "In our tests on 16 doped crystals with gaps under 1 eV in r²SCAN, it missed 66 measured coefficients by 20 μV/K in the median, and nine in ten by under 70."}, "notes": ["BoltzTraP2 interpolated the bands from 259 k-points that symmetry leaves distinct, and misses further points near the edges by about 2 meV.", "Each mass is that of one parabolic band with as many electrons and the same conductivity or Seebeck coefficient.", "The values without an axis are for grains of all orientations side by side.", "While one sign of carrier conducts, the coefficient depends on how the relaxation time changes with energy, and not on its length. The second set of values has scattering in proportion to the density of states, which in doped crystals missed measurements by more, nearly always falling short, and sometimes had the wrong sign.", "Doping only moves the Fermi level in the static crystal's bands, which is crude at 10²¹ per cm³. Phonon drag and polarons are left out, and whether the crystal can be so doped or so heated isn't calculated.", "The remaining notes are on the crystal's structure and ground state.", "r²SCAN puts Cu's and Ag's filled d levels too high, so such a compound's gap is typically 0.6 to 1.1 eV too narrow, and can close."], "caution": "Some of these results are doubtful; see the notes after them.", "structure": {"cell": {"a": 6.005, "c": 11.012}, "sites": [["Ag", "2a", 0, 0, 0], ["Ag", "2c", 0, 0.5, 0.25], ["Zn", "2b", 0, 0, 0.5], ["Ge", "2d", 0, 0.5, 0.75], ["Se", "8g", 0.2171, 0.2576, 0.6261]], "relaxed_in": "r²SCAN", "starting_structure": "a guess, made by putting other elements into another crystal's structure, and relaxing or resizing it with learned potentials"}, "values": {"net_doping_per_cm3": [1e+18, 1e+19, 1e+20, 1e+21], "seebeck_coefficient_microvolt_per_K": {"300 K": [-229, -81, -23, null], "600 K": [-321, -145, -47, null], "900 K": [-380, -195, -77, null]}, "seebeck_coefficient_with_scattering_by_density_of_states_microvolt_per_K": {"300 K": [-177, -45, -1, null], "600 K": [-261, -92, -1, null], "900 K": [-313, -131, -6, null]}, "seebeck_coefficient_by_axis_microvolt_per_K": {"a": {"300 K": [-229, -82, -23, null], "600 K": [-321, -146, -48, null], "900 K": [-380, -196, -80, null]}, "c": {"300 K": [-228, -81, -22, null], "600 K": [-320, -144, -46, null], "900 K": [-378, -193, -72, null]}}, "conductivity_over_relaxation_time_1e18_per_ohm_m_s": {"300 K": [0.21, 1.9, 12, null], "600 K": [0.19, 1.8, 12, null], "900 K": [0.17, 1.6, 11, null]}, "conductivity_over_relaxation_time_by_axis_1e18_per_ohm_m_s": {"a": {"300 K": [0.21, 1.8, 12, null], "600 K": [0.19, 1.7, 11, null], "900 K": [0.17, 1.6, 11, null]}, "c": {"300 K": [0.22, 2.0, 12, null], "600 K": [0.2, 1.8, 12, null], "900 K": [0.18, 1.7, 11, null]}}, "undoped_seebeck_coefficient_microvolt_per_K": {"900 K": -492}, "undoped_seebeck_coefficient_with_scattering_by_density_of_states_microvolt_per_K": {"900 K": -680}, "undoped_seebeck_coefficient_by_axis_microvolt_per_K": {"a": {"900 K": -490}, "c": {"900 K": -497}}, "undoped_conductivity_over_relaxation_time_1e18_per_ohm_m_s": {"900 K": 0.0024}, "undoped_conductivity_over_relaxation_time_by_axis_1e18_per_ohm_m_s": {"a": {"900 K": 0.0024}, "c": {"900 K": 0.0025}}, "undoped_carriers_of_each_sign_per_cm3": {"900 K": 1.2e+16}, "fermi_level_above_the_conduction_band_bottom_eV": {"300 K": [0.01, 0.12, 0.45, null], "600 K": [-0.06, 0.1, 0.44, null], "900 K": [-0.15, 0.06, 0.41, null]}, "conductivity_mass_in_electron_masses": {"300 K": [0.13, 0.15, 0.24, null], "600 K": [0.15, 0.16, 0.24, null], "900 K": [0.16, 0.17, 0.26, null]}, "seebeck_mass_in_electron_masses": {"300 K": [0.12, 0.13, 0.16, null], "600 K": [0.13, 0.14, 0.17, null], "900 K": [0.14, 0.14, 0.19, null]}, "highest_power_factor_over_relaxation_time_1e10_W_per_m_K2_s": {"300 K": 1.4, "600 K": 3.7, "900 K": 7.2}, "doping_at_that_power_factor_per_cm3": {"300 K": 4e+18, "600 K": 1e+19, "900 K": 2e+20}, "seebeck_coefficient_at_that_power_factor_microvolt_per_K": {"300 K": -133, "600 K": -138, "900 K": -71}, "with_a_coefficient_of_at_least_100_microvolt_per_K": {"highest_power_factor_over_relaxation_time_1e10_W_per_m_K2_s": {"900 K": 6.7}, "doping_at_that_power_factor_per_cm3": {"900 K": 3e+19}, "seebeck_coefficient_at_that_power_factor_microvolt_per_K": {"900 K": -134}}, "gap_of_these_bands_eV": 1.23}, "ground_state": {"method": "r²SCAN", "program": "dft", "energy_above_hull_meV_per_atom": 0, "magnetic_order": "none"}, "notes_on_the_results": {"notes": ["The bands are r²SCAN's, corrected by a fit to HSE06's own levels at 36 k-points. Near the edges the fit misses a point that is left out of it by about 3 meV, on average.", "The bands have a gap of 1.23 eV, against a gap of 0.64 eV in r²SCAN with spin–orbit coupling.", "Within 0.3 eV of their bottom, the conduction bands have minima at Γ (one valley).", "The undoped values hang on the gap, and the coefficient above all on the assumption that electrons and holes have the same relaxation time. At 900 K they hold only for a perfect crystal, since a real one's defects can outnumber so few carriers. At 300 and 600 K the gap is too wide for the sums to give them.", "A null Seebeck coefficient at one doping is where the Fermi level would lie over 0.5 eV beyond the gap, which wasn't calculated.", "The highest power factor is sought among the dopings of 10¹⁷ to 10²¹ per cm³ that give the coefficient the carriers' own sign, and leave the Fermi level within 0.5 eV of the gap. At 900 K it is still rising at one of those limits. At 900 K its coefficient is under 100 μV/K in size, so the carriers' own conduction of heat would leave a poor thermoelectric."]}, "run_times": {"this_property": ["r²SCAN+SOC single point with band energies, 7 runs (8 atoms, 5×5×5 k-mesh): from 15 s (bands at 3 k-points) to 43 s (bands at 108 k-points) on 16 vCPUs (AMD EPYC), summing to 3.2 min.", "Gaussian-process model of a hybrid's correction to the bands, 3 runs: 1 s each on 4 vCPUs (AMD EPYC), summing to 3 s.", "HSE06+SOC single point with band energies, 2 runs (8 atoms, 16 k-points, light settings): 3.3 min (bands at 13 k-points) and 3.7 min (bands at 18 k-points) on 16 vCPUs (AMD EPYC).", "BoltzTraP2, band interpolation and Boltzmann transport (8 atoms, 10 bands, 259 irreducible k-points): 10 s on 4 vCPUs (AMD EPYC).", "BoltzTraP2, band interpolation and search for valleys (8 atoms, 10 bands, 259 irreducible k-points): 7 s on 4 vCPUs (AMD EPYC).", "Together these used 2.8 vCPU-hours."]}}